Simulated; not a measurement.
{"material": "I-42d SiO₂(100) on P2₁/c La₂SiO₅(10-1)", "family": "junctions of semiconductors and insulators", "design": {"substrate": "La2SiO5", "film": "SiO2 I-42d", "fit": 1}, "method": "One abrupt interface between two stoichiometric slabs in vacuum, at 0 K, with the film strained to the substrate. Indices are on the axes of each space group's standard setting. Each crystal was relaxed beforehand in r²SCAN+rVV10 in VASP. The learned potential PET-MAD ranked its faces and endings, and with D3 chose the arrangement, and but for magnetic metals and some other magnets set the film's thinning and inner displacements and each slab's far face, which DFT holds as they are. r²SCAN+rVV10 in our DFT code (PAW, 480 eV, dipole correction) relaxed up to 6 Å on each side of the interface, and the same atoms of each slab alone, for up to three pairs of endings. The values are those of the pair with the highest work of separation less the cost of its two cuts, which is the potential's less what the bare slabs gain in DFT. Band edges are those of the unstrained bulk crystals in HSE06, plus any spin–orbit shift from r²SCAN in VASP, lined up by the atoms' potentials in each slab's middle, and followed to the interface along any field there.", "check_against_measurements": {"summary": "The valence offsets were compared with published measurements on 103 pairs, whatever face was measured, and the conduction offsets on 40, many of them derived from measured gaps. They were 0.91 and 0.93 eV off (root mean square). Half of the valence offsets were within 0.38 eV, but 19 missed by over 1 eV, and the worst by 3.9 eV. Sorted afterwards, those with a face that is said to be made neutral by a partly filled plane, or with a warning of a field, did no better than predicting no change, and those with a gap of over 6 eV were about 1.2 eV off. The work and the dipole are unchecked. About a fifth of the library was added after this comparison: most of its magnets, ordered alloys and semimetals, every crystal of over 24 atoms, and those with Pr, Nd or a noble gas.", "properties": {"valence offset": {"bar": "missed, with a mean error in a change of 0.92 eV, against a bar of 0.35 and 1.76 for predicting no change", "least_change_taken_as_resolved": "0.95 eV"}, "conduction offset": {"bar": "missed, with a mean error in a change of 0.70 eV, against a bar of 0.35 and 1.42 for predicting no change", "least_change_taken_as_resolved": "0.95 eV"}}}, "known_limit": "Our DFT code often warns that a k-mesh, which is shifted off Γ, lacks the crystal's symmetry. For 107 bulk crystals with that warning, the HSE06 gaps were within 0.1 eV of VASP's. Its effect on the slabs is untested.", "warnings": ["Only those faces of La₂SiO₅ that have small cells were tried, so it may have one of lower energy.", "Nothing tests how far the two crystals would react in time, or whether this interface could be grown. Other faces, endings or oxygen contents can give very different values."], "caution": "Some of these results are doubtful; see the notes after them.", "substrate": {"formula": "La2SiO5", "space_group": "P2_1/c", "lattice_lengths_A": [9.279, 7.502, 7.012], "face": "(10-1)", "cells_in_the_ending": 1, "outer_planes_before_relaxing": "O₂, O₃ at 0.4 Å, La₂Si at 1.0 Å, La₂Si at 1.3 Å", "on_the_relaxed_bare_face": "each element's outermost atom lies at a depth of 0.0 Å for O, 0.9 Å for La and 1.0 Å for Si", "hse06_gap_eV": 6.24, "r2scan_rvv10_gap_without_spin_orbit_coupling_eV": 5.07, "spin_orbit_coupling_included": true, "bare_ionisation_energy_eV": 6.97, "bare_electron_affinity_eV": 0.72}, "film": {"formula": "SiO2", "space_group": "I-42d", "lattice_lengths_A": [4.886, 4.886, 7.298], "face": "(100)", "cells_in_the_ending": 1, "outer_planes_before_relaxing": "O, O at 0.7 Å, Si₂ at 1.2 Å, O at 1.7 Å (the cut goes through a plane of O₂, and leaves it partly filled, with O)", "on_the_relaxed_bare_face": "each element's outermost atom lies at a depth of 0.0 Å for O and 1.0 Å for Si", "note": "The lattice lengths are the unstrained crystal's, and the bare levels the strained film's.", "hse06_gap_eV": 7.83, "r2scan_rvv10_gap_without_spin_orbit_coupling_eV": 6.53, "spin_orbit_coupling_included": false, "bare_ionisation_energy_eV": 9.84, "bare_electron_affinity_eV": 2.02}, "fit": "2 cells of SiO₂(100) on 1 of La₂SiO₅(10-1), with [001] along [010], in 72.6 Å² and 192 atoms; the film is strained by +2.8% and −0.9% in the plane and −1.4% along its normal", "values": {"valence_offset_eV": -1.94, "conduction_offset_eV": -0.36, "work_of_separation_J_per_m2": 1.24, "shortest_distance_across_A": 1.62, "interface_dipole_eV": 0.94, "alignment": "staggered (type II), with the lower conduction edge in SiO₂ and the higher valence edge in La₂SiO₅"}, "standard_errors": {}, "definitions": {"valence_offset_eV": "The film's valence edge less the substrate's.", "conduction_offset_eV": "The film's conduction edge less the substrate's.", "work_of_separation_J_per_m2": "The energy to part the interface into two relaxed slabs, with the film still strained.", "shortest_distance_across_A": "The shortest distance between an atom of the substrate and one of the film.", "interface_dipole_eV": "How far joining raises the film's levels against the substrate's, from where a common vacuum level puts them."}, "search": ["the learned potential PET-MAD, with D3's dispersion, relaxed 32 placings, and has a work of separation of 1.35 J/m² for this one", "La₂SiO₅ ends, before relaxing and in one cell of its face, in O₂, O₃ at 0.4 Å, La₂Si at 1.0 Å, La₂Si at 1.3 Å", "SiO₂ ends, before relaxing and in one cell of its face, in O, O at 0.7 Å, Si₂ at 1.2 Å, O at 1.7 Å (the cut goes through a plane of O₂, and leaves it partly filled, with O)"], "other_endings": [], "bonding": "shortest distance across 1.62 Å (Si–O, the film's atom first); contacts within 1.17 times their covalent radii and 0.7 Å of both atoms' shortest: Si–O 2.8 per nm² at 1.62–1.63 Å, O–Si 1.4 per nm² at 1.87 Å, O–La 5.5 per nm² at 2.57–3.05 Å, Si–La 1.4 per nm² at 3.19 Å", "structure": {"cell_A": [[7.502, 0.0, 0.0], [0.0, 9.682, 0.0], [0.0, 0.0, 51.2]], "symbols": "O O O O O La La Si Si La La O O O O O O O O O O La La Si Si La La O O O O O O O O O O La La Si Si La La O O O O O O O O O O La La Si Si La La O O O O O O O O O O La La Si Si La La O O O O O O O O O O La La Si Si La La O O O O O O O Si Si O O O O Si Si O O O O Si Si O O O O Si Si O O O O Si Si O O O O Si Si O O O O Si Si O O O O Si Si O O O O Si Si O O O O Si Si O O O O Si Si O O O O Si Si O O O O Si Si O O O O Si Si O O O O Si Si O O O O Si Si O O", "substrate_atoms": 96, "positions_from_the_learned_potential_A": [[0.63, 5.78, 6.71], [3.93, 2.33, 6.98], [2.77, 9.48, 7.13], [5.67, 4.46, 7.26], [6.58, 9.47, 7.36], [2.7, 4.43, 7.55], [0.91, 8.07, 7.63], [6.99, 5.23, 7.75], [3.11, 1.22, 7.84], [4.74, 8.19, 8.04], [6.19, 2.09, 8.02], [2.89, 6.65, 8.33], [1.83, 2.0, 8.44], [6.57, 6.59, 8.6], [0.35, 4.16, 8.65], [4.26, 0.77, 8.96], [3.22, 4.27, 9.83], [7.19, 0.87, 10.13], [0.99, 8.15, 10.13], [5.61, 2.99, 10.3], [4.7, 7.98, 10.38], [1.1, 2.95, 10.64], [2.81, 6.58, 10.77], [4.33, 3.73, 10.92], [0.56, 9.49, 10.99], [6.57, 6.62, 11.13], [4.9, 0.58, 11.26], [0.97, 5.25, 11.54], [1.84, 0.55, 11.62], [4.74, 5.08, 11.75], [3.47, 2.67, 11.82], [6.97, 8.92, 12.08], [0.53, 2.81, 13.02], [4.03, 9.06, 13.28], [2.76, 6.65, 13.35], [5.65, 1.49, 13.48], [6.55, 6.49, 13.56], [2.6, 1.5, 13.85], [0.94, 5.1, 13.97], [6.92, 2.26, 14.1], [3.17, 8.0, 14.19], [4.69, 5.16, 14.32], [6.35, 8.77, 14.43], [2.8, 3.77, 14.72], [1.89, 8.77, 14.8], [6.51, 3.61, 14.94], [0.28, 1.21, 15.01], [4.28, 7.45, 15.27], [3.22, 1.35, 16.2], [7.22, 7.59, 16.46], [0.99, 5.19, 16.53], [5.61, 0.03, 16.67], [4.7, 5.03, 16.75], [1.15, 0.03, 17.04], [2.82, 3.64, 17.15], [4.34, 0.79, 17.28], [0.58, 6.54, 17.37], [6.57, 3.7, 17.5], [4.91, 7.3, 17.62], [0.95, 2.31, 17.9], [1.86, 7.31, 17.99], [4.74, 2.14, 18.12], [3.47, 9.42, 18.19], [6.97, 5.98, 18.45], [0.53, 9.56, 19.39], [4.02, 6.13, 19.62], [2.7, 3.77, 19.68], [5.7, 8.24, 19.82], [6.56, 3.57, 19.93], [2.63, 8.24, 20.31], [0.92, 2.17, 20.31], [6.93, 9.02, 20.49], [3.15, 5.09, 20.54], [4.66, 2.25, 20.62], [6.36, 5.86, 20.84], [2.77, 0.85, 21.1], [1.9, 5.87, 21.18], [6.48, 0.71, 21.26], [0.27, 8.04, 21.49], [4.28, 4.47, 21.56], [2.97, 8.19, 22.69], [7.17, 4.63, 23.16], [0.88, 2.24, 22.86], [5.18, 6.81, 22.53], [4.63, 2.16, 22.95], [1.35, 6.77, 23.53], [2.81, 0.71, 23.47], [4.48, 7.58, 23.78], [0.85, 3.64, 23.69], [6.42, 0.94, 23.76], [4.64, 4.46, 23.95], [1.03, 9.07, 24.83], [2.25, 4.39, 23.73], [4.72, 9.17, 24.11], [3.43, 6.58, 24.56], [0.58, 3.11, 25.25], [1.22, 8.32, 44.49], [3.18, 5.35, 43.75], [2.04, 4.13, 43.4], [3.74, 6.47, 42.82], [3.14, 7.89, 42.6], [5.12, 6.19, 42.11], [1.34, 4.86, 42.08], [6.87, 8.05, 41.39], [6.02, 6.79, 40.86], [0.38, 9.21, 40.89], [6.99, 5.61, 40.36], [1.27, 8.64, 39.68], [5.0, 7.24, 39.7], [3.14, 5.53, 38.99], [2.21, 9.15, 38.47], [4.08, 6.73, 38.47], [3.15, 7.94, 37.95], [5.02, 6.21, 37.26], [1.27, 4.83, 37.26], [6.9, 7.95, 36.58], [5.96, 6.73, 36.06], [0.33, 4.31, 36.06], [6.9, 5.52, 35.54], [1.27, 8.63, 34.85], [5.03, 7.25, 34.85], [3.14, 5.53, 34.17], [2.21, 9.15, 33.65], [4.08, 6.73, 33.65], [3.15, 7.94, 33.13], [5.02, 6.21, 32.44], [1.27, 4.83, 32.44], [6.9, 7.95, 31.76], [5.96, 6.73, 31.24], [0.33, 4.31, 31.24], [6.89, 5.52, 30.72], [1.15, 8.61, 29.95], [5.05, 7.22, 29.99], [3.19, 5.57, 29.07], [2.17, 9.2, 28.85], [4.13, 6.83, 28.73], [3.19, 8.07, 28.36], [5.06, 6.57, 27.44], [1.33, 4.61, 27.43], [7.47, 7.6, 26.81], [6.23, 6.66, 26.34], [0.14, 3.9, 26.62], [6.68, 5.1, 26.12], [5.86, 7.09, 24.85], [1.22, 3.48, 44.49], [3.18, 0.51, 43.75], [2.04, 8.97, 43.4], [3.74, 1.63, 42.82], [3.14, 3.05, 42.6], [5.12, 1.35, 42.11], [1.34, 0.02, 42.08], [6.87, 3.21, 41.39], [6.02, 1.95, 40.86], [0.38, 4.37, 40.89], [6.99, 0.77, 40.36], [1.27, 3.8, 39.68], [5.0, 2.4, 39.7], [3.14, 0.68, 38.99], [2.21, 4.31, 38.47], [4.08, 1.89, 38.47], [3.15, 3.1, 37.95], [5.02, 1.37, 37.26], [1.27, 9.68, 37.26], [6.9, 3.11, 36.58], [5.96, 1.89, 36.06], [0.33, 9.15, 36.06], [6.9, 0.68, 35.54], [1.27, 3.79, 34.85], [5.03, 2.41, 34.85], [3.14, 0.68, 34.17], [2.21, 4.31, 33.65], [4.08, 1.89, 33.65], [3.15, 3.1, 33.13], [5.02, 1.37, 32.44], [1.27, 9.68, 32.44], [6.9, 3.11, 31.76], [5.96, 1.89, 31.24], [0.33, 9.15, 31.24], [6.9, 0.69, 30.71], [1.29, 3.9, 29.99], [4.98, 2.43, 30.08], [2.93, 0.75, 29.56], [2.23, 4.31, 28.75], [3.96, 1.85, 28.99], [3.16, 3.07, 28.33], [4.8, 1.13, 27.81], [1.43, 0.01, 27.48], [6.86, 2.8, 27.52], [5.85, 1.74, 26.78], [0.47, 9.08, 26.34], [6.7, 0.44, 26.25], [5.24, 2.41, 25.46]], "relaxed_positions_A": [[0.63, 5.78, 6.71], [3.93, 2.33, 6.98], [2.77, 9.48, 7.13], [5.67, 4.46, 7.26], [6.58, 9.47, 7.36], [2.7, 4.43, 7.55], [0.91, 8.07, 7.63], [6.99, 5.23, 7.75], [3.11, 1.22, 7.84], [4.74, 8.19, 8.04], [6.19, 2.09, 8.02], [2.89, 6.65, 8.33], [1.83, 2.0, 8.44], [6.57, 6.59, 8.6], [0.35, 4.16, 8.65], [4.26, 0.77, 8.96], [3.22, 4.27, 9.83], [7.19, 0.87, 10.13], [0.99, 8.15, 10.13], [5.61, 2.99, 10.3], [4.7, 7.98, 10.38], [1.1, 2.95, 10.64], [2.81, 6.58, 10.77], [4.33, 3.73, 10.92], [0.56, 9.49, 10.99], [6.57, 6.62, 11.13], [4.9, 0.58, 11.26], [0.97, 5.25, 11.54], [1.84, 0.55, 11.62], [4.74, 5.08, 11.75], [3.47, 2.67, 11.82], [6.97, 8.92, 12.08], [0.53, 2.81, 13.02], [4.03, 9.06, 13.28], [2.76, 6.65, 13.35], [5.65, 1.49, 13.48], [6.55, 6.49, 13.56], [2.6, 1.5, 13.85], [0.94, 5.1, 13.97], [6.92, 2.26, 14.1], [3.17, 8.0, 14.19], [4.69, 5.16, 14.32], [6.35, 8.77, 14.43], [2.8, 3.77, 14.72], [1.89, 8.77, 14.8], [6.51, 3.61, 14.94], [0.28, 1.21, 15.01], [4.28, 7.45, 15.27], [3.22, 1.35, 16.2], [7.22, 7.59, 16.46], [0.99, 5.19, 16.53], [5.61, 0.03, 16.67], [4.7, 5.03, 16.75], [1.15, 0.03, 17.04], [2.82, 3.64, 17.15], [4.34, 0.79, 17.28], [0.58, 6.54, 17.37], [6.57, 3.7, 17.5], [4.91, 7.3, 17.62], [0.95, 2.31, 17.9], [1.86, 7.31, 17.99], [4.74, 2.14, 18.12], [3.47, 9.42, 18.19], [6.97, 5.98, 18.45], [0.53, 9.56, 19.39], [4.0, 6.14, 19.64], [2.7, 3.76, 19.7], [5.69, 8.23, 19.85], [6.57, 3.57, 19.94], [2.62, 8.24, 20.29], [0.91, 2.17, 20.29], [6.93, 9.02, 20.49], [3.15, 5.09, 20.55], [4.66, 2.26, 20.61], [6.35, 5.87, 20.83], [2.77, 0.85, 21.12], [1.89, 5.87, 21.2], [6.48, 0.71, 21.28], [0.28, 8.05, 21.51], [4.28, 4.47, 21.57], [3.0, 8.18, 22.71], [7.18, 4.64, 23.2], [0.87, 2.26, 22.87], [5.18, 6.78, 22.58], [4.64, 2.17, 22.97], [1.34, 6.77, 23.51], [2.82, 0.74, 23.46], [4.43, 7.6, 23.76], [0.85, 3.65, 23.71], [6.42, 0.96, 23.76], [4.66, 4.51, 23.95], [1.02, 9.09, 24.84], [2.25, 4.39, 23.77], [4.72, 9.19, 24.13], [3.41, 6.61, 24.59], [0.56, 3.11, 25.27], [1.23, 8.32, 44.51], [3.18, 5.36, 43.77], [2.05, 4.14, 43.41], [3.74, 6.47, 42.84], [3.14, 7.9, 42.62], [5.12, 6.19, 42.12], [1.35, 4.86, 42.09], [6.87, 8.05, 41.4], [6.03, 6.79, 40.87], [0.38, 9.21, 40.91], [6.99, 5.62, 40.37], [1.28, 8.64, 39.69], [5.0, 7.24, 39.71], [3.15, 5.53, 39.0], [2.22, 9.16, 38.48], [4.09, 6.74, 38.48], [3.15, 7.95, 37.96], [5.02, 6.21, 37.27], [1.28, 4.84, 37.27], [6.9, 7.95, 36.59], [5.97, 6.74, 36.07], [0.34, 4.32, 36.07], [6.9, 5.53, 35.55], [1.27, 8.64, 34.86], [5.03, 7.26, 34.86], [3.15, 5.53, 34.18], [2.22, 9.16, 33.66], [4.09, 6.74, 33.66], [3.15, 7.95, 33.14], [5.02, 6.21, 32.45], [1.28, 4.84, 32.45], [6.9, 7.95, 31.77], [5.97, 6.74, 31.25], [0.34, 4.32, 31.25], [6.9, 5.52, 30.74], [1.16, 8.62, 29.97], [5.04, 7.23, 30.03], [3.15, 5.62, 29.1], [2.16, 9.23, 28.86], [4.13, 6.86, 28.75], [3.22, 8.13, 28.4], [5.06, 6.58, 27.48], [1.31, 4.6, 27.45], [7.47, 7.61, 26.85], [6.22, 6.68, 26.36], [0.12, 3.9, 26.63], [6.67, 5.11, 26.16], [5.83, 7.12, 24.89], [1.23, 3.48, 44.51], [3.18, 0.52, 43.77], [2.05, 8.98, 43.41], [3.74, 1.63, 42.84], [3.14, 3.06, 42.62], [5.12, 1.35, 42.12], [1.35, 0.02, 42.09], [6.87, 3.21, 41.4], [6.03, 1.95, 40.87], [0.38, 4.37, 40.91], [6.99, 0.77, 40.37], [1.28, 3.8, 39.69], [5.0, 2.4, 39.71], [3.15, 0.69, 39.0], [2.22, 4.32, 38.48], [4.09, 1.9, 38.48], [3.15, 3.11, 37.96], [5.02, 1.37, 37.27], [1.28, 9.68, 37.27], [6.9, 3.11, 36.59], [5.97, 1.9, 36.07], [0.34, 9.16, 36.07], [6.9, 0.69, 35.55], [1.27, 3.79, 34.86], [5.03, 2.42, 34.86], [3.15, 0.69, 34.18], [2.22, 4.32, 33.66], [4.09, 1.9, 33.66], [3.15, 3.11, 33.14], [5.02, 1.37, 32.45], [1.28, 9.68, 32.45], [6.9, 3.11, 31.77], [5.97, 1.9, 31.25], [0.34, 9.16, 31.25], [6.9, 0.69, 30.74], [1.3, 3.9, 30.02], [4.98, 2.43, 30.1], [2.89, 0.81, 29.58], [2.22, 4.34, 28.76], [3.95, 1.87, 29.0], [3.19, 3.13, 28.36], [4.78, 1.14, 27.83], [1.42, 0.02, 27.5], [6.84, 2.8, 27.55], [5.84, 1.75, 26.79], [0.45, 9.1, 26.35], [6.68, 0.44, 26.28], [5.23, 2.43, 25.48]], "largest_force_eV_per_A": 0.05}, "notes_on_the_results": {"warnings": ["Alone, the slab of SiO₂ has states deep in its gap, as a face that isn't fully reconstructed does. Its bare levels, the dipole and the work may therefore be far from a real surface's, and so may the line-up where the crystals hardly bond.", "Alone, the slab of SiO₂ has rearranged, moving an atom of O by 2.3 Å. Its bare levels are that slab's, and the work is measured against it."]}, "run_times": ["structure search with the learned potential PET-MAD and D3 (192 atoms): 795 s on 16 vCPUs (AMD EPYC).", "r²SCAN+rVV10 potentials and edges of a bulk crystal in our DFT code, 2 runs (6 to 32 atoms): 6 to 19 s each on 16 vCPUs (AMD EPYC, Intel Xeon).", "HSE06 band edges of a bulk crystal in our DFT code (32 atoms): 12 s on 60 vCPUs (AMD EPYC).", "HSE06 band edges of a bulk crystal in our DFT code (6 atoms): 8 s on 16 vCPUs (AMD EPYC).", "r²SCAN+rVV10 relaxation of a slab in our DFT code, 3 runs (96 to 192 atoms): 59 to 680 s each on 16 vCPUs (AMD EPYC, Intel Xeon).", "r²SCAN+rVV10 single point of a slab in our DFT code, 3 runs (96 to 192 atoms): 66 to 320 s each on 16 vCPUs (AMD EPYC, Intel Xeon)."]}